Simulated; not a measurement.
{"property": "wetting of a surface by a metal: the energies of its first pseudomorphic layers", "metal": "Zn", "substrate": "Ir(111)", "series": ["Whole layers on Ir(111), by the metal", "Whole layers of Zn, by the substrate"], "slab": "The slab was cut from the bulk crystal, and its lowest 2 atoms are held. Its cell has 8 atoms.", "method": "Plane-wave PAW DFT, with a dipole correction, a 18×18 k-mesh and 0.15 eV of Gaussian smearing, from which the energies are extrapolated to none. r²SCAN+rVV10 (cutoff 570 eV) chose the structures. PBEsol (420 eV), rev-vdW-DF2 (420 eV) and RPBE (420 eV) relaxed those again wherever they give a value, with no wider search. Each of these has its own lattice constant. In the DFT code each final energy had a search for lower electronic states with collinear spins, which doesn't try every magnetic order. There is no spin–orbit, zero-point or thermal term, and no vibrations were calculated. The free atom is in each method's lowest state, which needn't be the real atom's.", "search": "Each layer has one atom in the face's smallest cell. It was relaxed from each deep hollow of the best stack so far. Each method then relaxed the best again from a shifted start with no symmetry, while the other places may be saddles. The buried layer began as the first, with its atom and the substrate's top one swapped. The face's smallest cell allows nothing with a longer period, such as a slightly denser or looser layer, a dislocation, a ripple, or an alloy or antiferromagnetic order within a layer, any of which could lie lower. The clean face is unreconstructed too, which favours wetting where the real one reconstructs.", "definitions": "A layer's energy is the best stack's with it less the best without it, for each atom, over the unstrained bulk metal. If the first is negative, a whole layer is lower than large islands on this bare surface, so the metal wets it in equilibrium. If it's positive, this pseudomorphic layer alone doesn't wet.", "known_errors": "This method missed our own mark against measurements. In r²SCAN+rVV10 the first layer's sign gave the observed growth in 29 of 35 pairs, and wrongly said 'wets' in 1 and 'does not wet' in 5, while guessing that metals alone are wetted gets 29. Most of the latter misses are cobalt's. Real growth needn't be in equilibrium, and no nitride or carbide was among those pairs. On twelve of their own faces, metals' layers, which should be zero, were within 0.04 eV of it (about 1% of their cohesive energies). The smallest cell can hold a layer that isn't stable. Growing a stack layer by layer can miss a lower one. ", "layers'_energies_over_the_bulk_metal_eV": {"layer 1": {"r²SCAN+rVV10": -0.89, "PBEsol": -0.82, "rev-vdW-DF2": -0.82, "RPBE": -0.74}, "layer 2": {"r²SCAN+rVV10": -0.11, "PBEsol": -0.09, "rev-vdW-DF2": -0.09, "RPBE": -0.09}, "layer 3": {"r²SCAN+rVV10": -0.03, "PBEsol": -0.02, "rev-vdW-DF2": -0.02, "RPBE": -0.02}}, "agreement_on_the_sign": {"layer 1": "all 4 methods agree", "layer 2": "all 4 methods agree", "layer 3": "too close to tell, as a value is within 0.04 eV of zero"}, "first_layer's_change_of_the_surface_energy_J_per_m2": {"r²SCAN+rVV10": -2.24, "PBEsol": -2.08, "rev-vdW-DF2": -2.04, "RPBE": -1.81}, "first_layer's_binding_against_free_atoms_eV": {"r²SCAN+rVV10": 2.57, "PBEsol": 2.41, "rev-vdW-DF2": 1.93, "RPBE": 1.48}, "first_layer_buried_under_the_substrate's_top_layer_over_lying_on_it_eV": {"r²SCAN+rVV10": 0.39, "PBEsol": 0.42, "rev-vdW-DF2": 0.42, "RPBE": 0.35}, "free_atom's_unpaired_electrons": {"r²SCAN+rVV10": 0.0, "PBEsol": 0.0, "rev-vdW-DF2": 0.0, "RPBE": 0.0}, "bulk_metal_cohesive_energy_eV": {"r²SCAN+rVV10": 1.69, "PBEsol": 1.58, "rev-vdW-DF2": 1.1, "RPBE": 0.74}, "in_r²SCAN+rVV10": {"surface_cell_ang": [[2.711, 0.0], [1.356, 2.348]], "bulk_metal": "hcp, with a = 2.595 Å and c = 4.881 Å", "principal_strains_of_the_layers_percent": {"against its own hcp (0001)": [4.5, 4.5], "against fcc (111) at the same volume per atom": [-0.3, -0.3]}, "clean_slab": {"work_function_eV": 5.63}, "with 1 layer": {"neighbours_beneath_from_the_first_layer_up": ["3 Ir at 2.66 Å, and straight above Ir at a depth of 6.56 Å"], "top_layer's_other_places_over_this_one_eV": {"3 Ir at 2.67 Å, and straight above Ir at a depth of 4.37 Å": 0.01}, "bader_charges_from_the_first_layer_up_e": [0.22], "Hirshfeld_moments_from_the_first_layer_up_muB": [0.0], "work_function_eV": 4.67, "atoms_ang": ["Ir 1.356 0.783 2.000", "Ir 2.711 1.565 4.214", "Ir -0.001 -0.001 6.408", "Ir 1.353 0.781 8.630", "Ir 2.708 1.563 10.844", "Ir -0.004 -0.002 13.063", "Ir 1.351 0.780 15.261", "Ir 2.707 1.563 17.470", "Zn 4.062 2.345 19.624"]}, "with 2 layers": {"neighbours_beneath_from_the_first_layer_up": ["3 Ir at 2.64 Å, and straight above Ir at a depth of 6.54 Å", "3 Zn at 2.76 Å, and straight above Ir at a depth of 4.41 Å"], "top_layer's_other_places_over_this_one_eV": {"3 Zn at 2.80 Å, and straight above Ir at a depth of 6.66 Å": 0.06}, "bader_charges_from_the_first_layer_up_e": [0.22, 0.01], "Hirshfeld_moments_from_the_first_layer_up_muB": [0.0, 0.0], "work_function_eV": 4.55, "atoms_ang": ["Ir 1.356 0.783 2.000", "Ir 2.711 1.565 4.214", "Ir -0.001 0.000 6.407", "Ir 1.354 0.782 8.628", "Ir 2.708 1.564 10.842", "Ir -0.003 -0.002 13.057", "Ir 1.352 0.780 15.261", "Ir 2.707 1.563 17.466", "Zn 4.062 2.345 19.597", "Zn 6.772 3.909 21.873"]}, "with 3 layers": {"neighbours_beneath_from_the_first_layer_up": ["3 Ir at 2.64 Å, and straight above Ir at a depth of 6.53 Å", "3 Zn at 2.71 Å, and straight above Ir at a depth of 4.33 Å", "3 Zn at 2.79 Å, and straight above Zn at a depth of 4.53 Å"], "top_layer's_other_places_over_this_one_eV": {"3 Zn at 2.81 Å, and straight above Ir at a depth of 8.89 Å": 0.03}, "bader_charges_from_the_first_layer_up_e": [0.23, -0.02, 0.02], "Hirshfeld_moments_from_the_first_layer_up_muB": [0.0, 0.0, 0.0], "work_function_eV": 4.41, "atoms_ang": ["Ir 1.356 0.783 2.000", "Ir 2.711 1.565 4.214", "Ir 0.001 0.000 6.408", "Ir 1.357 0.783 8.630", "Ir 2.714 1.566 10.845", "Ir 0.003 0.001 13.060", "Ir 1.359 0.783 15.266", "Ir 2.715 1.566 17.471", "Zn 4.072 2.348 19.592", "Zn 6.785 3.914 21.805", "Zn 8.141 4.696 24.119"]}, "with the buried layer": {"top_atoms_ang": ["Ir 0.000 0.000 13.058", "Ir 1.356 0.783 15.256", "Zn 2.712 1.566 17.409", "Ir 4.067 2.348 19.486"]}}, "run_times": ["r²SCAN+rVV10 relaxation of a bulk metal in the DFT code, 2 runs (1 to 2 atoms): 12 to 16 s each on 8 vCPUs (AMD EPYC).", "r²SCAN+rVV10 relaxation of a clean slab (8 atoms): 131 s on 16 vCPUs (AMD EPYC).", "r²SCAN+rVV10 relaxation of whole layers, with the search for lower states, in the DFT code, 8 runs (9 to 11 atoms): 275 to 520 s each on 8 vCPUs (AMD EPYC).", "r²SCAN+rVV10 relaxation of whole layers from a shifted start, with no symmetry, in the DFT code, 4 runs (9 to 11 atoms): 84 to 130 s each on 8 vCPUs (AMD EPYC).", "PBEsol relaxation of a bulk metal in the DFT code, 2 runs (1 to 2 atoms): 8 s each on 8 vCPUs (AMD EPYC).", "PBEsol relaxation of a clean slab (8 atoms): 6 s on 16 vCPUs (AMD EPYC).", "PBEsol relaxation of whole layers, with the search for lower states, in the DFT code, 4 runs (9 to 11 atoms): 115 to 139 s each on 8 vCPUs (AMD EPYC).", "PBEsol relaxation of whole layers from a shifted start, with no symmetry, in the DFT code, 4 runs (9 to 11 atoms): 44 to 84 s each on 8 vCPUs (AMD EPYC).", "rev-vdW-DF2 relaxation of a bulk metal in the DFT code, 2 runs (1 to 2 atoms): 7 to 12 s each on 8 vCPUs (AMD EPYC).", "rev-vdW-DF2 relaxation of a clean slab (8 atoms): 7 s on 16 vCPUs (AMD EPYC).", "rev-vdW-DF2 relaxation of whole layers, with the search for lower states, in the DFT code, 4 runs (9 to 11 atoms): 124 to 157 s each on 8 vCPUs (AMD EPYC).", "rev-vdW-DF2 relaxation of whole layers from a shifted start, with no symmetry, in the DFT code, 4 runs (9 to 11 atoms): 48 to 67 s each on 8 vCPUs (AMD EPYC).", "RPBE relaxation of a bulk metal in the DFT code, 2 runs (1 to 2 atoms): 8 to 9 s each on 8 vCPUs (AMD EPYC).", "RPBE relaxation of a clean slab (8 atoms): 6 s on 16 vCPUs (AMD EPYC).", "RPBE relaxation of whole layers, with the search for lower states, in the DFT code, 4 runs (9 to 11 atoms): 143 to 176 s each on 8 vCPUs (AMD EPYC).", "RPBE relaxation of whole layers from a shifted start, with no symmetry, in the DFT code, 4 runs (9 to 11 atoms): 37 to 73 s each on 8 vCPUs (AMD EPYC).", "r²SCAN+rVV10 single point of a clean slab, with the search for lower states, in the DFT code (8 atoms): 125 s on 16 vCPUs (AMD EPYC).", "r²SCAN+rVV10 states of a free atom in the DFT code (1 atoms): 24 s on 8 vCPUs (AMD EPYC).", "PBEsol single point of a clean slab, with the search for lower states, in the DFT code (8 atoms): 41 s on 16 vCPUs (AMD EPYC).", "PBEsol states of a free atom in the DFT code (1 atoms): 11 s on 8 vCPUs (AMD EPYC).", "rev-vdW-DF2 single point of a clean slab, with the search for lower states, in the DFT code (8 atoms): 41 s on 16 vCPUs (AMD EPYC).", "rev-vdW-DF2 states of a free atom in the DFT code (1 atoms): 14 s on 8 vCPUs (AMD EPYC).", "RPBE single point of a clean slab, with the search for lower states, in the DFT code (8 atoms): 38 s on 16 vCPUs (AMD EPYC).", "RPBE states of a free atom in the DFT code (1 atoms): 7 s on 8 vCPUs (AMD EPYC)."]}